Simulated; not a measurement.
{"formula": "NaRa4CuO4(CO3)2", "space_group": "I-42m", "property": "Bader charges", "method": {"name": "r²SCAN, with Bader's analysis of the density", "program": "our DFT code", "known_error": "In our tests on over 100 crystals, our DFT code's and VASP's mean charges of an element differed by 0.01 e in the median, and by about 0.3 e at most, in perchlorates, where our DFT code's match a calculation with all the electrons."}, "notes": ["Sites are numbered by element in the order of the structure's list, and are given only where an element's atoms differ by 0.05 e or more.", "A Bader charge is not an oxidation state: in a salt it's usually smaller, and in an alloy it also counts how the atoms share the space.", "Our own script averages the atoms' charges, and gives any maximum of the density on a bond between two like atoms of a non-metal or metalloid to those atoms.", "The values leave out spin–orbit coupling.", "The remaining notes are on the crystal's structure and ground state.", "Nearly all the compounds of Ra from which the hull is built are copies of like elements' compounds, so a missing competing phase is likelier than usual.", "In our tests on oxides and fluorides of Cu or Ag that is beyond divalent, the gap in r²SCAN was typically 45 to 65% narrower than HSE06's, which may itself be too wide."], "values": {"mean_charges_e": {"Na": 0.88, "Ra": 1.63, "Cu": 1.15, "C": 2.33, "O": -1.32}, "charges_of_unlike_sites_e": {"O1": -1.36, "O2": -1.35, "O3": -1.27}, "mean_basin_volumes_Å3": {"Na": 7.4, "Ra": 26.9, "Cu": 11.8, "C": 3.0, "O": 14.6}}, "structure": {"cell": {"a": 5.943, "c": 15.809}, "sites": [["Na", "2a", 0, 0, 0], ["Ra", "8h", 0, 0.5, 0.1186], ["Cu", "2b", 0, 0, 0.5], ["C", "4e", 0, 0, 0.2286], ["O", "4e", 0, 0, 0.1462], ["O", "8i", 0.134, 0.134, 0.2676], ["O", "8i", 0.2202, 0.2202, 0.5015]], "relaxed_in": "r²SCAN", "starting_structure": "a guess, made by putting other elements into another crystal's structure, with its cell estimated from like compounds, by learned potentials and a fit to DFT's volumes"}, "ground_state": {"method": "r²SCAN", "program": "our DFT code", "energy_above_hull_meV_per_atom": 0, "magnetic_order": "none"}, "run_times": {"this_property": ["Our DFT code, r²SCAN single point with Bader charges (18 atoms, 147 k-points): 1.8 min on 4 vCPUs (Intel Xeon)."]}}